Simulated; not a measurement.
{"property": "how strain changes a point defect's energies", "host": "wurtzite ZnO", "formula": "ZnO", "defect": "Cu on a site of Zn paired with N on a site of O", "symbol": "Cu_Zn–N_O", "method": "Plane-wave PAW DFT, in a supercell of 300 sites with one k-point at Γ, Gaussian smearing of 0.01 eV and no symmetry, at 0 K and without vibrations, dispersion or spin–orbit coupling. Each charge starts from its own lowest site, structure and spin, which a search of many sites, rebonded shapes and random moves had found in r²SCAN and HSE06, without strain and with an older build. HSE06 relaxed the atoms to 0.005 eV/Å without strain, and to 0.01 at each strain of the series. DD-r²SCAN and r²SCAN each moved the atoms again, without strain. Each method has its own lattice and elastic constants, and its cutoff's middle is 510 eV in HSE06, 570 eV in DD-r²SCAN and 570 eV in r²SCAN. DD-r²SCAN is a dielectric-dependent global hybrid on r²SCAN, whose 23.1% of exact exchange is the inverse of r²SCAN's optical permittivity. Each relaxed cell was searched for lower electronic states, with an open shell's net spin held. A strained one starts from the unstrained structure and magnetic order, so another form may come lower under strain. Dipoles come from the stress less the perfect supercell's, averaged over the defect's own symmetry. Charged formation energies have Kumagai and Oba's correction, with r²SCAN's static permittivity and its slope in the strain. Their dipoles take the band edge's own slope, in place of the program's estimated offset.", "known_error": "Against measurements, and as a share of their mean size, HSE06 missed the volumes of 12 dopants in Si, Ge, GaAs and diamond by 20% on average, the pressure shifts of 16 levels in Si, Ge, GaAs and InP by 19%, and the traceless dipoles of 6 defects in Si and diamond by 26%, with every clear sign right. Most of those levels' shifts are largely the band's own. No other host was checked, and so no oxide or nitride.", "definitions": "Strain and stress are positive in tension. The conventional cell's a lies along x and its b in the plane of x and y, and tensors are listed as xx, yy, zz, yz, xz and xy. The elastic dipole is minus the formation energy's slope in the strain, with the atoms' chemical potentials fixed. The relaxation volume is that energy's slope in the pressure, where 1 Å³ is 6.24 meV/GPa. It's the crystal's change of volume at a fixed number of sites. An atom's listed neighbours are only its nearest, and may leave out bonds that are over about a tenth longer. A charged defect's values depend on where its electrons go, and have the Fermi level tied to the valence band's top unless they name the conduction band. Where a strain splits either edge, dipoles and slopes take its mean, while the series takes the highest valence state and the lowest conduction one. Under biaxial strain the crystal is a film on the named plane with a free face, and under uniaxial stress a bar along the named direction with free sides, both by linear elasticity. Slopes are for the printed orientation under each equivalent plane or direction. The series takes at each sign the one that lowers the energy most, as if the defect could turn. Each charge is oriented and turned by itself, so the difference of two charges' printed slopes needn't be a level's. The values hold only for the printed form and its copies under the host's symmetry. Any form on an unlike site or along an unlike bond (basal instead of along c, or the reverse) wasn't strained, though it can lie close in energy and have slopes of the other sign.", "notes": ["By the search it can also take the charge +3, at which it wasn't strained."], "host_crystal": {"space_group": "P6_3mc", "a_b_c_Å": {"HSE06": [3.249, 3.249, 5.221], "DD-r²SCAN": [3.226, 3.226, 5.176], "r²SCAN": [3.236, 3.236, 5.211]}, "volume_per_atom_Å3": {"HSE06": 11.94, "DD-r²SCAN": 11.66, "r²SCAN": 11.81}, "bulk_modulus_GPa": {"HSE06": 145, "DD-r²SCAN": 158, "r²SCAN": 150}, "elastic_constants_in_HSE06_GPa": {"C11": 213, "C12": 121, "C13": 105, "C33": 219, "C44": 43, "C66": 46}, "band_gap_eV": {"HSE06": 2.52, "DD-r²SCAN": 3.41, "r²SCAN": 1.26}, "gap_under_pressure_meV_per_GPa": {"HSE06": 16.1, "DD-r²SCAN": 15.4, "r²SCAN": 10.3}, "dipole_to_add_per_unit_charge_for_the_conduction_band_in_HSE06_eV": [1.6, 1.6, 3.6, 0.0, 0.0, 0.0]}, "states": [{"charge": 2, "net_spin_μB": 2, "structure_in_HSE06": {"point_group_within_0.04_Å": "m", "in_words": "One N lies between the sites, with 1 O at 1.35 Å and 1 Cu at 1.87 Å. One Cu has 2 O at 1.85 Å and 1 N at 1.87 Å, and lies 0.67 Å from a site of Zn, which in the perfect crystal has 4 neighbours at a mean 1.98 Å. A site of O, which in the perfect crystal has 4 neighbours at a mean 1.98 Å, is empty, with 1 Zn at 2.12 Å, 1 Cu at 2.35 Å and 2 Zn at 2.44 Å from its middle. The host's other largest moves are Zn by 0.46 Å, Zn by 0.46 Å and O by 0.34 Å. The largest moments, in μB, are 0.89 on N, 0.57 on Cu and 0.26 on O.", "nearest_atoms_Å": ["N 0.76 -0.44 -0.13", "Cu -0.65 0.37 -1.06", "O 1.58 -0.91 -1.08", "O -1.90 -0.94 -1.44", "O -0.13 2.12 -1.44", "Zn 1.67 -0.96 1.73", "Zn -0.10 2.38 1.96", "Zn -2.11 -1.10 1.96"]}, "Bader_charges_and_volumes_in_HSE06": "N -0.33 e and 12.9 Å³; Cu +0.96 e and 12.6 Å³; the perfect host's O -1.31 e and 13.4 Å³; the perfect host's Zn +1.31 e and 10.4 Å³", "elastic_dipole_eV": {"HSE06": [20.7, 19.7, 10.5, -0.6, 1.1, -0.8], "DD-r²SCAN": [20.8, 19.7, 10.1, -0.8, 1.3, -0.9], "r²SCAN": [20.6, 19.2, 10.7, -0.6, 1.0, -1.1]}, "relaxation_volume_Å3": {"HSE06": 18.5, "DD-r²SCAN": 16.8, "r²SCAN": 17.8}, "relaxation_volume_with_the_Fermi_level_at_the_conduction_band_Å3": {"HSE06": 23.7, "DD-r²SCAN": 21.8, "r²SCAN": 21.1}, "slopes_of_the_formation_energy": {"meV_per_%_of_biaxial_strain": {"(0 0 1)": {"HSE06": -303, "DD-r²SCAN": -301, "r²SCAN": -289}}, "meV_per_%_of_strain_under_uniaxial_stress": {"[1 0 0], [0 1 0]": {"HSE06": -92, "DD-r²SCAN": -90, "r²SCAN": -86}, "[1 1 0]": {"HSE06": -71, "DD-r²SCAN": -67, "r²SCAN": -57}}}}, {"charge": 0, "net_spin_μB": 2, "structure_in_HSE06": {"point_group_within_0.04_Å": "m", "in_words": "One Cu has 1 N at 1.83 Å and 3 O at 1.99 to 2.02 Å, and lies on a site of Zn, which in the perfect crystal has 4 neighbours at a mean 1.98 Å. One N has 1 Cu at 1.83 Å and 3 Zn at 1.98 to 2.10 Å, and lies on a site of O, which in the perfect crystal has 4 neighbours at a mean 1.98 Å. The largest moments, in μB, are 0.80 on Cu and 0.70 on N.", "nearest_atoms_Å": ["Cu -0.04 -0.02 -0.91", "N 0.04 0.02 0.92", "Zn -0.07 1.87 1.63", "Zn 1.58 -1.00 1.63", "O -1.65 -0.95 -1.59", "O -0.04 1.88 -1.58", "O 1.61 -0.97 -1.58", "Zn -1.66 -0.96 1.67"]}, "Bader_charges_and_volumes_in_HSE06": "Cu +1.15 e and 10.7 Å³; N -1.17 e and 13.8 Å³", "elastic_dipole_eV": {"HSE06": [-0.4, 1.2, -0.2, 0.2, 0.4, -1.4], "DD-r²SCAN": [-0.2, 1.7, 0.7, 0.2, 0.4, -1.6], "r²SCAN": [-1.1, 0.3, -1.8, 0.2, 0.4, -1.2]}, "relaxation_volume_Å3": {"HSE06": 0.2, "DD-r²SCAN": 0.7, "r²SCAN": -0.9}, "slopes_of_the_formation_energy": {"meV_per_%_of_biaxial_strain": {"(0 0 1)": {"HSE06": -10, "DD-r²SCAN": -8, "r²SCAN": -9}}, "meV_per_%_of_strain_under_uniaxial_stress": {"[1 0 0], [1 1 0]": {"HSE06": 9, "DD-r²SCAN": 11, "r²SCAN": 8}, "[0 1 0]": {"HSE06": -26, "DD-r²SCAN": -29, "r²SCAN": -23}}}}, {"charge": -1, "net_spin_μB": 1, "structure_in_HSE06": {"point_group_within_0.04_Å": "3m", "in_words": "One Cu has 1 N at 1.88 Å and 3 O at 2.05 Å, and lies on a site of Zn, which in the perfect crystal has 4 neighbours at a mean 1.98 Å. One N has 1 Cu at 1.88 Å and 3 Zn at 1.92 Å, and lies on a site of O, which in the perfect crystal has 4 neighbours at a mean 1.98 Å. The largest moments, in μB, are 0.70 on Cu and 0.16 on N.", "nearest_atoms_Å": ["Cu 0.00 0.00 -0.94", "N 0.00 0.00 0.94", "Zn 0.00 1.81 1.58", "Zn 1.57 -0.91 1.58", "Zn -1.57 -0.91 1.57", "O 1.67 -0.96 -1.64", "O 0.00 1.93 -1.64", "O -1.67 -0.96 -1.64"]}, "Bader_charges_and_volumes_in_HSE06": "Cu +1.09 e and 11.1 Å³; N -1.46 e and 13.9 Å³", "elastic_dipole_eV": {"HSE06": [0.9, 0.9, -0.4, 0.0, 0.0, 0.0], "DD-r²SCAN": [0.8, 0.8, -0.3, 0.0, 0.0, 0.0], "r²SCAN": [0.2, 0.2, -1.4, 0.0, 0.0, 0.0]}, "relaxation_volume_Å3": {"HSE06": 0.5, "DD-r²SCAN": 0.4, "r²SCAN": -0.3}, "relaxation_volume_with_the_Fermi_level_at_the_conduction_band_Å3": {"HSE06": -2.1, "DD-r²SCAN": -2.1, "r²SCAN": -2.0}, "slopes_of_the_formation_energy": {"meV_per_%_of_biaxial_strain": {"(0 0 1)": {"HSE06": -21, "DD-r²SCAN": -20, "r²SCAN": -18}}, "meV_per_%_of_strain_under_uniaxial_stress": {"[1 0 0], [1 1 0], [0 1 0]": {"HSE06": -6, "DD-r²SCAN": -5, "r²SCAN": -5}}}}], "levels": [{"transition": "(+2/0)", "notes": ["In r²SCAN it lies outside the gap."], "above_the_valence_band_eV": {"HSE06": 0.83, "DD-r²SCAN": 1.02, "r²SCAN": -0.38}, "growth_of_its_distance_from_the_valence_band_meV_per_GPa": {"HSE06": -57, "DD-r²SCAN": -50, "r²SCAN": -59}, "growth_of_its_distance_from_the_conduction_band_meV_per_GPa": {"HSE06": 73, "DD-r²SCAN": 66, "r²SCAN": 69}}, {"transition": "(0/-1)", "above_the_valence_band_eV": {"HSE06": 1.53, "DD-r²SCAN": 2.01, "r²SCAN": 1.03}, "growth_of_its_distance_from_the_valence_band_meV_per_GPa": {"HSE06": 2, "DD-r²SCAN": -2, "r²SCAN": 4}, "growth_of_its_distance_from_the_conduction_band_meV_per_GPa": {"HSE06": 15, "DD-r²SCAN": 17, "r²SCAN": 6}}], "agreement_of_the_methods": "Each of the defect's volumes and slopes has 3 methods. Of the 14 that aren't close to zero, they differ on the sign of 1 (the volume of the charge 0), and their range is a median 14% of the largest size. They agree on the order of the charges' volumes.", "series_in_HSE06": {"hydrostatic_pressure": {"volume_change_%": [-1.5, 0.0, 1.5], "pressure_GPa": [2.25, 0.0, -2.1], "band_gap_eV": [2.559, 2.524, 2.489], "charge_+2": {"change_in_formation_energy_meV": [247, 0, -255], "the_same_at_the_conduction_band_meV": [317, 0, -325], "mean_distance_from_N_to_its_1_nearest_O_Å": [1.35, 1.347, 1.342], "mean_distance_from_Cu_to_its_2_nearest_O_Å": [1.845, 1.853, 1.863]}, "charge_0": {"change_in_formation_energy_meV": [1, 0, -4], "mean_distance_from_Cu_to_its_1_nearest_N_Å": [1.819, 1.828, 1.837], "mean_distance_from_N_to_its_1_nearest_Cu_Å": [1.819, 1.828, 1.837]}, "charge_-1": {"change_in_formation_energy_meV": [4, 0, -7], "mean_distance_from_Cu_to_its_1_nearest_N_Å": [1.869, 1.875, 1.88], "mean_distance_from_N_to_its_1_nearest_Cu_Å": [1.869, 1.875, 1.88]}, "(+2/0)_above_the_valence_band_eV": [0.704, 0.827, 0.952], "(0/-1)_above_the_valence_band_eV": [1.529, 1.526, 1.523]}, "biaxial_strain_on_(0 0 1)": {"strain_%": [-2.0, -1.0, 0.0, 1.0, 2.0], "stress_GPa": [-4.88, -2.39, 0.0, 2.27, 4.43], "volume_change_per_unit_strain": 1.04, "band_gap_eV": [2.508, 2.519, 2.524, 2.523, 2.516], "rise_of_the_valence_top_beyond_its_mean_slope_meV": [2, 1, 0, 1, 3], "charge_+2": {"change_in_formation_energy_meV": [557, 291, 0, -309, -632], "the_same_at_the_conduction_band_meV": [525, 281, 0, -311, -648], "mean_distance_from_N_to_its_1_nearest_O_Å": [1.346, 1.346, 1.347, 1.346, 1.345], "mean_distance_from_Cu_to_its_2_nearest_O_Å": [1.842, 1.847, 1.853, 1.861, 1.869]}, "charge_0": {"change_in_formation_energy_meV": [13, 8, 0, -12, -29], "mean_distance_from_Cu_to_its_1_nearest_N_Å": [1.824, 1.826, 1.828, 1.831, 1.833], "mean_distance_from_N_to_its_1_nearest_Cu_Å": [1.824, 1.826, 1.828, 1.831, 1.833]}, "charge_-1": {"change_in_formation_energy_meV": [38, 20, 0, -21, -44], "mean_distance_from_Cu_to_its_1_nearest_N_Å": [1.866, 1.871, 1.875, 1.879, 1.883], "mean_distance_from_N_to_its_1_nearest_Cu_Å": [1.866, 1.871, 1.875, 1.879, 1.883]}, "(+2/0)_above_the_valence_band_eV": [0.555, 0.686, 0.827, 0.975, 1.128], "(0/-1)_above_the_valence_band_eV": [1.551, 1.537, 1.526, 1.517, 1.512]}, "uniaxial_stress_along_[1 0 0]_unless_another_is_named": {"strain_%": [-1.0, 0.0, 1.0], "stress_GPa": [-1.33, 0.0, 1.3], "volume_change_per_unit_strain": 0.29, "band_gap_eV": [2.506, 2.524, 2.507], "rise_of_the_valence_top_beyond_its_mean_slope_meV": [17, 0, 16], "charge_+2": {"direction": ["[1 1 0]", null, "[1 0 0]"], "change_in_formation_energy_meV": [102, 0, -63], "the_same_at_the_conduction_band_meV": [66, 0, -97], "mean_distance_from_N_to_its_1_nearest_O_Å": [1.346, 1.347, 1.346], "mean_distance_from_Cu_to_its_2_nearest_O_Å": [1.85, 1.853, 1.855]}, "charge_0": {"direction": ["[1 0 0]", null, "[0 1 0]"], "change_in_formation_energy_meV": [-22, 0, -27], "mean_distance_from_Cu_to_its_1_nearest_N_Å": [1.829, 1.828, 1.831], "mean_distance_from_N_to_its_1_nearest_Cu_Å": [1.829, 1.828, 1.831]}, "charge_-1": {"change_in_formation_energy_meV": [-12, 0, -23], "mean_distance_from_Cu_to_its_1_nearest_N_Å": [1.874, 1.875, 1.876], "mean_distance_from_N_to_its_1_nearest_Cu_Å": [1.874, 1.875, 1.876]}, "(+2/0)_above_the_valence_band_eV": [0.765, 0.827, 0.845], "(0/-1)_above_the_valence_band_eV": [1.536, 1.526, 1.53]}}, "run_times": ["HSE06 relaxation and search for lower states of the perfect supercell, in the DFT code (300 atoms): 42 s on one H200.", "HSE06 relaxation and search for lower states, in the DFT code, 3 runs (300 atoms): 1,417 to 3,573 s each on 32 vCPUs (AMD EPYC, AMD EPYC 9755, Intel Xeon).", "HSE06 relaxations and searches for lower states under strain of the perfect supercell, in the DFT code, 5 runs (300 atoms): 83 to 149 s each on one H200.", "HSE06 relaxations and searches for lower states under strain, in the DFT code, 3 runs (300 atoms): 9,456 to 18,107 s each on 32 vCPUs (AMD EPYC, Intel Xeon).", "DD-r²SCAN relaxation and search for lower states of the perfect supercell, in the DFT code (300 atoms): 66 s on one H200.", "DD-r²SCAN relaxation and search for lower states, in the DFT code, 3 runs (300 atoms): 91 to 167 s each on one H100.", "r²SCAN relaxation and search for lower states of the perfect supercell, in the DFT code (300 atoms): 86 s on 32 vCPUs (AMD EPYC).", "r²SCAN relaxation and search for lower states, in the DFT code, 3 runs (300 atoms): 261 to 519 s each on 32 vCPUs (AMD EPYC, Intel Xeon)."]}